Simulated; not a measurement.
{"material": "P4/mmm TaRu(101) on I4₁/amd ZrSiO₄(110)", "family": "metals on semiconductors and insulators", "design": {"substrate": "ZrSiO4", "film": "TaRu", "fit": 1}, "method": "One abrupt interface between two stoichiometric slabs in vacuum, at 0 K, with the film strained to the substrate. Indices are on the axes of each space group's standard setting. Each crystal was relaxed beforehand in r²SCAN+rVV10 in VASP. The learned potential PET-MAD ranked its faces and endings, and with D3 chose the arrangement, and but for magnetic metals and some other magnets set the film's thinning and inner displacements and each slab's far face, which DFT holds as they are. r²SCAN+rVV10 in our DFT code (PAW, 480 eV, dipole correction) relaxed up to 6 Å on each side of the interface, and the same atoms of each slab alone, for up to three pairs of endings. The values are those of the pair with the highest work of separation less the cost of its two cuts, which is the potential's less what the bare slabs gain in DFT. Band edges are those of the unstrained bulk crystals in HSE06, plus any spin–orbit shift from r²SCAN in VASP, lined up by the atoms' potentials in each slab's middle, and followed to the interface along any field there.", "check_against_measurements": {"summary": "The barriers were compared with published measurements on 249 pairs, whatever face was measured and with a pair's two barriers related by its measured gap, and were 0.45 eV off for electrons and 0.53 for holes (root mean square), with the largest misses on wide gaps. Their differences between two substrates under one metal beat predicting none, though for electrons only narrowly without the gaps of over 5 eV, but those between two metals on one substrate didn't: they were 0.44 eV off against 0.38, though 70% of those measured at 0.2 eV or more had the right sign. The works were compared with those of 62 pairs, mostly from liquid drops on ceramics or glass and then raised by 28% (the median by which the solid metals' calculated surface energies exceed their liquids' measured surface tensions), and were 0.76 J/m² too high on average, most of all on nitrides, SiC and diamond, and their differences were worse than predicting none (1.04 against 0.54 J/m²). The dipole is unchecked. Where two metals' barriers were calculated to differ by 0.65 eV or more, the measured difference was typically a third of that, so a ranking of metals is the calculation's, and may not hold in real contacts. The 25 electron barriers that were calculated at 0.6 eV or less, with 1.5 eV or more for holes, were 0.5 eV too low on average. About a fifth of the library was added after this comparison: most of its magnets, ordered alloys and semimetals, every crystal of over 24 atoms, and those with Pr, Nd or a noble gas. Eleven electron barriers with those metals, seven of them Cr's, were then 0.77 eV off, or 0.43 without Cr on BN, which was 2.2 eV too low. Three more were stopped unfinished.", "properties": {"electron barrier": {"bar": "missed, with an error in a change of substrate of 0.63 eV, against a bar of 0.40 and 1.31 for predicting no change", "least_change_taken_as_resolved": "0.65 eV"}, "hole barrier": {"bar": "missed, with an error in a change of substrate of 0.80 eV, against a bar of 0.40 and 1.71 for predicting no change", "least_change_taken_as_resolved": "0.8 eV"}}, "failed": {"a barrier's change between two metals on one substrate": "an error of 0.44 eV, against a bar of 0.40 and 0.38 for predicting no change", "work of separation": "an error in a change of 1.04 J/m², against a bar of 0.45 and 0.54 for predicting no change"}}, "known_limit": "Against measurements of liquid metals on crystals with a gap, this method's works of separation did worse than predicting no change. They are those of ideal, clean faces, and can be many times the measured ones, above all on diamond, SiC and nitrides.", "warnings": ["Nothing tests how far the two crystals would react in time, or whether this interface could be grown. Other faces, endings or oxygen contents can give very different values."], "substrate": {"formula": "ZrSiO4", "space_group": "I4_1/amd", "lattice_lengths_A": [6.605, 6.605, 5.99], "face": "(110)", "cells_in_the_ending": 1, "outer_planes_before_relaxing": "O₂, ZrSi at 0.9 Å, O₂ at 1.7 Å, O₂ at 2.3 Å", "on_the_relaxed_bare_face": "each element's outermost atom lies at a depth of 0.0 Å for O, 0.8 Å for Si and 1.0 Å for Zr", "hse06_gap_eV": 6.49, "r2scan_rvv10_gap_without_spin_orbit_coupling_eV": 5.27, "spin_orbit_coupling_included": true, "bare_ionisation_energy_eV": 9.27, "bare_electron_affinity_eV": 2.78}, "film": {"formula": "TaRu", "space_group": "P4/mmm", "lattice_lengths_A": [3.042, 3.042, 3.378], "face": "(101)", "cells_in_the_ending": 1, "outer_planes_before_relaxing": "TaRu, TaRu at 2.3 Å", "on_the_relaxed_bare_face": "each element's outermost atom lies at a depth of 0.0 Å for Ta and 0.2 Å for Ru", "note": "The lattice lengths are the unstrained crystal's, and the bare levels the strained film's.", "bare_work_function_eV": 4.63}, "fit": "2 cells of TaRu(101) on 1 of ZrSiO₄(110), with [11-1] along [1-1-1], in 28.0 Å² and 72 atoms; the film is strained by +2.8% and −1.6% in the plane and −0.4% along its normal", "values": {"electron_barrier_eV": 1.47, "hole_barrier_eV": 5.02, "work_of_separation_J_per_m2": 1.86, "shortest_distance_across_A": 2.1, "interface_dipole_eV": 0.38}, "standard_errors": {}, "definitions": {"electron_barrier_eV": "The substrate's conduction edge less the Fermi level.", "hole_barrier_eV": "The Fermi level less the substrate's valence edge.", "work_of_separation_J_per_m2": "The energy to part the interface into two relaxed slabs, with the film still strained.", "shortest_distance_across_A": "The shortest distance between an atom of the substrate and one of the film.", "interface_dipole_eV": "How far joining raises the film's levels against the substrate's, from where a common vacuum level puts them."}, "search": ["the learned potential PET-MAD, with D3's dispersion, relaxed 32 placings, and has a work of separation of 2.26 J/m² for this one", "ZrSiO₄ ends, before relaxing and in one cell of its face, in O₂, ZrSi at 0.9 Å, O₂ at 1.7 Å, O₂ at 2.3 Å", "TaRu ends, before relaxing and in one cell of its face, in TaRu, TaRu at 2.3 Å"], "other_endings": [], "bonding": "shortest distance across 2.10 Å (Ta–O, the film's atom first); contacts within 1.17 times their covalent radii and 0.7 Å of both atoms' shortest: Ta–O 7.1 per nm² at 2.10–2.11 Å", "structure": {"cell_A": [[5.548, 0.0, 0.0], [-2.315, 5.042, 0.0], [0.0, 0.0, 44.8]], "symbols": "O O Zr Si O O O O Zr Si O O O O Zr Si O O O O Zr Si O O O O Zr Si O O O O Zr Si O O O O Zr Si O O O O Zr Si O O Ta Ru Ta Ru Ta Ru Ta Ru Ta Ru Ta Ru Ta Ru Ta Ru Ta Ru Ta Ru Ta Ru Ta Ru", "substrate_atoms": 48, "positions_from_the_learned_potential_A": [[4.2, 1.09, 6.67], [-0.95, 3.94, 6.66], [0.46, 5.04, 7.7], [4.39, 2.52, 7.46], [3.04, 2.24, 8.4], [0.18, 2.82, 8.41], [1.32, 0.42, 9.1], [1.9, 4.63, 9.11], [1.62, 2.52, 9.93], [5.55, 0.0, 9.96], [-0.14, 1.36, 10.82], [3.37, 3.68, 10.81], [0.6, 3.68, 11.41], [2.64, 1.36, 11.41], [-1.16, 2.52, 12.28], [0.46, 5.04, 12.28], [-0.85, 4.6, 13.14], [4.08, 0.44, 13.14], [2.92, 2.96, 13.75], [0.31, 2.08, 13.75], [-2.32, 5.04, 14.61], [1.62, 2.52, 14.61], [1.47, 3.89, 15.47], [1.76, 1.15, 15.47], [4.54, 1.15, 16.09], [-1.3, 3.89, 16.09], [2.77, 0.0, 16.95], [-1.16, 2.52, 16.95], [3.09, 2.08, 17.81], [0.15, 2.96, 17.81], [1.3, 0.44, 18.42], [1.93, 4.6, 18.42], [1.62, 2.52, 19.28], [-2.32, 5.04, 19.28], [-0.14, 1.36, 20.17], [3.37, 3.69, 20.18], [0.6, 3.68, 20.79], [2.63, 1.37, 20.8], [4.39, 2.52, 21.6], [0.46, 5.04, 21.65], [-0.82, 4.6, 22.55], [4.07, 0.43, 22.53], [2.95, 2.9, 23.14], [0.3, 2.13, 23.11], [-2.31, 5.04, 23.94], [1.61, 2.53, 23.98], [1.62, 3.91, 24.85], [1.56, 1.17, 24.9], [1.01, 4.68, 38.14], [-1.75, 4.66, 37.95], [1.35, 0.9, 35.92], [0.22, 3.4, 35.91], [0.82, 4.78, 33.64], [-1.95, 4.78, 33.64], [0.77, 1.25, 31.44], [-0.41, 3.79, 31.33], [2.67, 0.04, 29.1], [5.45, 0.04, 29.17], [0.75, 1.24, 26.83], [-0.45, 3.74, 27.09], [-0.61, 2.16, 38.14], [2.18, 2.13, 37.95], [2.96, 3.42, 35.92], [4.15, 0.88, 35.91], [-0.79, 2.26, 33.64], [1.98, 2.26, 33.64], [2.39, 3.77, 31.44], [3.51, 1.27, 31.33], [4.29, 2.56, 29.12], [1.51, 2.56, 29.16], [2.28, 3.89, 26.81], [3.47, 1.36, 27.1]], "relaxed_positions_A": [[4.2, 1.09, 6.67], [-0.95, 3.94, 6.66], [0.46, 5.04, 7.7], [4.39, 2.52, 7.46], [3.04, 2.24, 8.4], [0.18, 2.82, 8.41], [1.32, 0.42, 9.1], [1.9, 4.63, 9.11], [1.62, 2.52, 9.93], [5.55, 0.0, 9.96], [-0.14, 1.36, 10.82], [3.37, 3.68, 10.81], [0.6, 3.68, 11.41], [2.64, 1.36, 11.41], [-1.16, 2.52, 12.28], [0.46, 5.04, 12.28], [-0.85, 4.6, 13.14], [4.08, 0.44, 13.14], [2.92, 2.96, 13.75], [0.31, 2.08, 13.75], [-2.32, 5.04, 14.61], [1.62, 2.52, 14.61], [1.47, 3.89, 15.47], [1.76, 1.15, 15.47], [4.54, 1.15, 16.09], [-1.3, 3.89, 16.09], [2.77, 0.0, 16.95], [-1.16, 2.52, 16.95], [3.09, 2.08, 17.81], [0.15, 2.96, 17.81], [1.3, 0.44, 18.42], [1.93, 4.6, 18.42], [1.62, 2.52, 19.28], [-2.32, 5.04, 19.28], [-0.15, 1.37, 20.15], [3.38, 3.68, 20.15], [0.6, 3.68, 20.75], [2.62, 1.36, 20.76], [4.39, 2.52, 21.61], [0.46, 5.04, 21.63], [-0.83, 4.6, 22.5], [4.07, 0.44, 22.5], [2.94, 2.89, 23.1], [0.29, 2.14, 23.09], [-2.32, 5.04, 23.94], [1.61, 2.52, 23.96], [1.65, 3.9, 24.84], [1.54, 1.16, 24.86], [1.01, 4.7, 38.18], [-1.75, 4.68, 37.99], [1.35, 0.92, 35.96], [0.21, 3.42, 35.95], [0.82, 4.81, 33.68], [-1.95, 4.81, 33.68], [0.79, 1.26, 31.48], [-0.4, 3.81, 31.35], [2.72, 0.02, 29.17], [5.49, 0.03, 29.2], [0.85, 1.2, 26.85], [-0.38, 3.73, 27.16], [-0.61, 2.18, 38.18], [2.18, 2.16, 37.99], [2.96, 3.44, 35.96], [4.15, 0.9, 35.95], [-0.8, 2.28, 33.68], [1.98, 2.28, 33.68], [2.41, 3.79, 31.48], [3.52, 1.29, 31.35], [4.34, 2.55, 29.19], [1.56, 2.55, 29.2], [2.27, 3.9, 26.85], [3.52, 1.36, 27.17]], "largest_force_eV_per_A": 0.071}, "run_times": ["structure search with the learned potential PET-MAD and D3 (72 atoms): 202 s on 16 vCPUs (Intel Xeon).", "r²SCAN+rVV10 potentials and edges of a bulk crystal in our DFT code (12 atoms): 5 s on 16 vCPUs (AMD EPYC).", "HSE06 band edges of a bulk crystal in our DFT code (12 atoms): 9 s on 16 vCPUs (AMD EPYC).", "r²SCAN+rVV10 relaxation of a slab in our DFT code, 3 runs (24 to 72 atoms): 52 to 353 s each on 16 vCPUs (Intel Xeon).", "r²SCAN+rVV10 single point of a slab in our DFT code, 3 runs (24 to 72 atoms): 29 to 266 s each on 16 vCPUs (Intel Xeon)."]}